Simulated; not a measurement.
{"series": "On bare wurtzite ZnO(10-10), MF₅ hands one F to one Zn atom, while the rest of it bonds to an O atom", "what_changes": "the central atom M", "about": "These values are gathered from the members' own records, and the series may have further members that aren't given here. A pair of members is compared in the methods that have both. The methods disagree on it if two put it in opposite orders, each by more than any stated margin, and it's otherwise too close to tell if one is within that margin. Signs are counted likewise. A percentage is null where the mean size is within the margin. Agreement between methods doesn't show that they're right.", "quantities": [{"quantity": "the barrier from the lowest earlier minimum on the surface to the saddle, in eV", "methods_and_checks": ["A model of a step in thermal atomic layer etching. Materials and reagents are varied systematically, so this pair needn't be a known or workable etch. A star marks what is bound to the surface. Each gas is the one written molecule, though some would condense or form dimers, as those of Al and Ga do strongly. Plane-wave PAW DFT on slabs in the DFT code, with no zero-point terms. A learned potential proposed the structures, r²SCAN+rVV10 converged them, and any other method is a single point on those. This sort of step hasn't been checked against measurements on surfaces. RPBE has no dispersion term, so can put a state that dispersion binds, as it does a large adsorbed molecule, far too high. The methods' agreement is therefore also counted without it. A search with twice the effort and another seed led DFT to a highest saddle or a product over 0.1 eV lower in 8 of 28 repeated cases (by up to 1.19 eV), and to another sort of outcome in 3. On bare oxides alone, it found a lower one in 4 of 7. Products in which the halogen has also taken the site of one of the surface's O weren't sought, so the series leave out the few that turned up. "], "members": [{"member": "Nb", "note": "O* + NbF₅ → O–NbF₄* + F*. Nb goes to a bridging O of the same Zn atom. The Nb–O bond is already made at the path's start, and its forming may have a barrier.", "r²SCAN+rVV10": 0.59, "HSE06-D3(BJ)": 0.55, "rev-vdW-DF2": 0.54, "RPBE": 0.43, "ωB97M-V": 0.6}, {"member": "P", "note": "O* + PF₅ → O–PF₄* + F*. P goes to a bridging O that isn't bonded to that Zn atom. The P–O bond forms before the path's start. Any barrier on the way into that adduct is unknown.", "r²SCAN+rVV10": 0.45, "HSE06-D3(BJ)": 0.53, "rev-vdW-DF2": 0.38, "RPBE": 0.27, "ωB97M-V": 0.48}, {"member": "Ta", "note": "O* + TaF₅ → O–TaF₄* + F*. Ta goes to a bridging O that isn't bonded to that Zn atom. The Ta–O bond is already made at the path's start, and its forming may have a barrier. Its own record lists a doubt. Its saddle is very loose, or another motion's.", "r²SCAN+rVV10": 1.0, "HSE06-D3(BJ)": 0.95, "rev-vdW-DF2": 0.87, "RPBE": 0.66, "ωB97M-V": 1.02}], "agreement": {"margin": 0.03, "all methods but RPBE": {"on_each_member's_sign": {"agree": 3, "disagree": 0}, "on_each_pair's_order": {"agree": 2, "disagree": 0, "too_close_to_tell": 1}}, "all methods": {"on_each_member's_sign": {"agree": 3, "disagree": 0}, "on_each_pair's_order": {"agree": 2, "disagree": 0, "too_close_to_tell": 1}}, "HSE06-D3(BJ) against r²SCAN+rVV10": {"on_each_member's_sign": {"agree": 3, "disagree": 0}, "on_each_pair's_order": {"agree": 2, "disagree": 0, "too_close_to_tell": 1}, "mean_difference": -0.00333, "mean_absolute_difference_as_percent_of_the_mean_size": 8.3, "mean_absolute_difference_in_changes_between_members_as_percent_of_their_mean_size": 23.6}, "rev-vdW-DF2 against r²SCAN+rVV10": {"on_each_member's_sign": {"agree": 3, "disagree": 0}, "on_each_pair's_order": {"agree": 3, "disagree": 0}, "mean_difference": -0.0833, "mean_absolute_difference_as_percent_of_the_mean_size": 12.3, "mean_absolute_difference_in_changes_between_members_as_percent_of_their_mean_size": 14.5}, "ωB97M-V against r²SCAN+rVV10": {"on_each_member's_sign": {"agree": 3, "disagree": 0}, "on_each_pair's_order": {"agree": 3, "disagree": 0}, "mean_difference": 0.02, "mean_absolute_difference_as_percent_of_the_mean_size": 2.9, "mean_absolute_difference_in_changes_between_members_as_percent_of_their_mean_size": 3.6}, "RPBE against r²SCAN+rVV10": {"on_each_member's_sign": {"agree": 3, "disagree": 0}, "on_each_pair's_order": {"agree": 3, "disagree": 0}, "mean_difference": -0.227, "mean_absolute_difference_as_percent_of_the_mean_size": 33.3, "mean_absolute_difference_in_changes_between_members_as_percent_of_their_mean_size": 32.7}}}, {"quantity": "the largest rise on the whole way from the reactants to the products, any desorption included, in eV", "methods_and_checks": ["A model of a step in thermal atomic layer etching. Materials and reagents are varied systematically, so this pair needn't be a known or workable etch. A star marks what is bound to the surface. Each gas is the one written molecule, though some would condense or form dimers, as those of Al and Ga do strongly. Plane-wave PAW DFT on slabs in the DFT code, with no zero-point terms. A learned potential proposed the structures, r²SCAN+rVV10 converged them, and any other method is a single point on those. This sort of step hasn't been checked against measurements on surfaces. RPBE has no dispersion term, so can put a state that dispersion binds, as it does a large adsorbed molecule, far too high. The methods' agreement is therefore also counted without it. A search with twice the effort and another seed led DFT to a highest saddle or a product over 0.1 eV lower in 8 of 28 repeated cases (by up to 1.19 eV), and to another sort of outcome in 3. On bare oxides alone, it found a lower one in 4 of 7. Products in which the halogen has also taken the site of one of the surface's O weren't sought, so the series leave out the few that turned up. "], "members": [{"member": "Nb", "note": "O* + NbF₅ → O–NbF₄* + F*. Nb goes to a bridging O of the same Zn atom. The Nb–O bond is already made at the path's start, and its forming may have a barrier.", "r²SCAN+rVV10": 0.59, "HSE06-D3(BJ)": 0.55, "rev-vdW-DF2": 0.54, "RPBE": 0.43, "ωB97M-V": 0.6}, {"member": "P", "note": "O* + PF₅ → O–PF₄* + F*. P goes to a bridging O that isn't bonded to that Zn atom. The P–O bond forms before the path's start. Any barrier on the way into that adduct is unknown.", "r²SCAN+rVV10": 0.45, "HSE06-D3(BJ)": 0.53, "rev-vdW-DF2": 0.38, "RPBE": 0.27, "ωB97M-V": 0.48}, {"member": "Ta", "note": "O* + TaF₅ → O–TaF₄* + F*. Ta goes to a bridging O that isn't bonded to that Zn atom. The Ta–O bond is already made at the path's start, and its forming may have a barrier. Its own record lists a doubt. Its saddle is very loose, or another motion's.", "r²SCAN+rVV10": 1.0, "HSE06-D3(BJ)": 0.95, "rev-vdW-DF2": 0.87, "RPBE": 0.66, "ωB97M-V": 1.02}], "agreement": {"margin": 0.03, "all methods but RPBE": {"on_each_member's_sign": {"agree": 3, "disagree": 0}, "on_each_pair's_order": {"agree": 2, "disagree": 0, "too_close_to_tell": 1}}, "all methods": {"on_each_member's_sign": {"agree": 3, "disagree": 0}, "on_each_pair's_order": {"agree": 2, "disagree": 0, "too_close_to_tell": 1}}, "HSE06-D3(BJ) against r²SCAN+rVV10": {"on_each_member's_sign": {"agree": 3, "disagree": 0}, "on_each_pair's_order": {"agree": 2, "disagree": 0, "too_close_to_tell": 1}, "mean_difference": -0.00333, "mean_absolute_difference_as_percent_of_the_mean_size": 8.3, "mean_absolute_difference_in_changes_between_members_as_percent_of_their_mean_size": 23.6}, "rev-vdW-DF2 against r²SCAN+rVV10": {"on_each_member's_sign": {"agree": 3, "disagree": 0}, "on_each_pair's_order": {"agree": 3, "disagree": 0}, "mean_difference": -0.0833, "mean_absolute_difference_as_percent_of_the_mean_size": 12.3, "mean_absolute_difference_in_changes_between_members_as_percent_of_their_mean_size": 14.5}, "ωB97M-V against r²SCAN+rVV10": {"on_each_member's_sign": {"agree": 3, "disagree": 0}, "on_each_pair's_order": {"agree": 3, "disagree": 0}, "mean_difference": 0.02, "mean_absolute_difference_as_percent_of_the_mean_size": 2.9, "mean_absolute_difference_in_changes_between_members_as_percent_of_their_mean_size": 3.6}, "RPBE against r²SCAN+rVV10": {"on_each_member's_sign": {"agree": 3, "disagree": 0}, "on_each_pair's_order": {"agree": 3, "disagree": 0}, "mean_difference": -0.227, "mean_absolute_difference_as_percent_of_the_mean_size": 33.3, "mean_absolute_difference_in_changes_between_members_as_percent_of_their_mean_size": 32.7}}}, {"quantity": "the saddle's energy from the gas, in eV", "methods_and_checks": ["A model of a step in thermal atomic layer etching. Materials and reagents are varied systematically, so this pair needn't be a known or workable etch. A star marks what is bound to the surface. Each gas is the one written molecule, though some would condense or form dimers, as those of Al and Ga do strongly. Plane-wave PAW DFT on slabs in the DFT code, with no zero-point terms. A learned potential proposed the structures, r²SCAN+rVV10 converged them, and any other method is a single point on those. This sort of step hasn't been checked against measurements on surfaces. RPBE has no dispersion term, so can put a state that dispersion binds, as it does a large adsorbed molecule, far too high. The methods' agreement is therefore also counted without it. A search with twice the effort and another seed led DFT to a highest saddle or a product over 0.1 eV lower in 8 of 28 repeated cases (by up to 1.19 eV), and to another sort of outcome in 3. On bare oxides alone, it found a lower one in 4 of 7. Products in which the halogen has also taken the site of one of the surface's O weren't sought, so the series leave out the few that turned up. "], "members": [{"member": "Nb", "note": "O* + NbF₅ → O–NbF₄* + F*. Nb goes to a bridging O of the same Zn atom. The Nb–O bond is already made at the path's start, and its forming may have a barrier.", "r²SCAN+rVV10": -2.44, "HSE06-D3(BJ)": -2.3, "rev-vdW-DF2": -1.81, "RPBE": -0.65, "ωB97M-V": -2.46}, {"member": "P", "note": "O* + PF₅ → O–PF₄* + F*. P goes to a bridging O that isn't bonded to that Zn atom. The P–O bond forms before the path's start. Any barrier on the way into that adduct is unknown.", "r²SCAN+rVV10": -1.57, "HSE06-D3(BJ)": -1.45, "rev-vdW-DF2": -1.21, "RPBE": -0.34, "ωB97M-V": -1.66}, {"member": "Ta", "note": "O* + TaF₅ → O–TaF₄* + F*. Ta goes to a bridging O that isn't bonded to that Zn atom. The Ta–O bond is already made at the path's start, and its forming may have a barrier. Its own record lists a doubt. Its saddle is very loose, or another motion's.", "r²SCAN+rVV10": -2.13, "HSE06-D3(BJ)": -2.07, "rev-vdW-DF2": -1.58, "RPBE": -0.53, "ωB97M-V": -2.23}], "agreement": {"margin": 0.03, "all methods but RPBE": {"on_each_member's_sign": {"agree": 3, "disagree": 0}, "on_each_pair's_order": {"agree": 3, "disagree": 0}}, "all methods": {"on_each_member's_sign": {"agree": 3, "disagree": 0}, "on_each_pair's_order": {"agree": 3, "disagree": 0}}, "HSE06-D3(BJ) against r²SCAN+rVV10": {"on_each_member's_sign": {"agree": 3, "disagree": 0}, "on_each_pair's_order": {"agree": 3, "disagree": 0}, "mean_difference": 0.107, "mean_absolute_difference_as_percent_of_the_mean_size": 5.2, "mean_absolute_difference_in_changes_between_members_as_percent_of_their_mean_size": 9.2}, "rev-vdW-DF2 against r²SCAN+rVV10": {"on_each_member's_sign": {"agree": 3, "disagree": 0}, "on_each_pair's_order": {"agree": 3, "disagree": 0}, "mean_difference": 0.513, "mean_absolute_difference_as_percent_of_the_mean_size": 25.1, "mean_absolute_difference_in_changes_between_members_as_percent_of_their_mean_size": 31.0}, "ωB97M-V against r²SCAN+rVV10": {"on_each_member's_sign": {"agree": 3, "disagree": 0}, "on_each_pair's_order": {"agree": 3, "disagree": 0}, "mean_difference": -0.07, "mean_absolute_difference_as_percent_of_the_mean_size": 3.4, "mean_absolute_difference_in_changes_between_members_as_percent_of_their_mean_size": 9.2}, "RPBE against r²SCAN+rVV10": {"on_each_member's_sign": {"agree": 3, "disagree": 0}, "on_each_pair's_order": {"agree": 3, "disagree": 0}, "mean_difference": 1.54, "mean_absolute_difference_as_percent_of_the_mean_size": 75.2, "mean_absolute_difference_in_changes_between_members_as_percent_of_their_mean_size": 64.4}}}, {"quantity": "the adsorption energy, in eV", "methods_and_checks": ["A model of a step in thermal atomic layer etching. Materials and reagents are varied systematically, so this pair needn't be a known or workable etch. A star marks what is bound to the surface. Each gas is the one written molecule, though some would condense or form dimers, as those of Al and Ga do strongly. Plane-wave PAW DFT on slabs in the DFT code, with no zero-point terms. A learned potential proposed the structures, r²SCAN+rVV10 converged them, and any other method is a single point on those. This sort of step hasn't been checked against measurements on surfaces. RPBE has no dispersion term, so can put a state that dispersion binds, as it does a large adsorbed molecule, far too high. The methods' agreement is therefore also counted without it. A search with twice the effort and another seed led DFT to a highest saddle or a product over 0.1 eV lower in 8 of 28 repeated cases (by up to 1.19 eV), and to another sort of outcome in 3. On bare oxides alone, it found a lower one in 4 of 7. Products in which the halogen has also taken the site of one of the surface's O weren't sought, so the series leave out the few that turned up. "], "members": [{"member": "Nb", "note": "O* + NbF₅ → O–NbF₄* + F*. The gas is bound as an adduct, by its Nb to the surface's O.", "r²SCAN+rVV10": -3.02, "HSE06-D3(BJ)": -2.85, "rev-vdW-DF2": -2.35, "RPBE": -1.08, "ωB97M-V": -3.07}, {"member": "P", "note": "O* + PF₅ → O–PF₄* + F*. The gas is bound as an adduct, by its P to the surface's O.", "r²SCAN+rVV10": -2.02, "HSE06-D3(BJ)": -1.99, "rev-vdW-DF2": -1.59, "RPBE": -0.61, "ωB97M-V": -2.14}, {"member": "Ta", "note": "O* + TaF₅ → O–TaF₄* + F*. The gas is bound as an adduct, by its Ta to the surface's O. Its own record lists a doubt.", "r²SCAN+rVV10": -3.13, "HSE06-D3(BJ)": -3.02, "rev-vdW-DF2": -2.45, "RPBE": -1.2, "ωB97M-V": -3.26}], "agreement": {"margin": 0.03, "all methods but RPBE": {"on_each_member's_sign": {"agree": 3, "disagree": 0}, "on_each_pair's_order": {"agree": 3, "disagree": 0}}, "all methods": {"on_each_member's_sign": {"agree": 3, "disagree": 0}, "on_each_pair's_order": {"agree": 3, "disagree": 0}}, "HSE06-D3(BJ) against r²SCAN+rVV10": {"on_each_member's_sign": {"agree": 3, "disagree": 0}, "on_each_pair's_order": {"agree": 3, "disagree": 0}, "mean_difference": 0.103, "mean_absolute_difference_as_percent_of_the_mean_size": 3.8, "mean_absolute_difference_in_changes_between_members_as_percent_of_their_mean_size": 12.6}, "rev-vdW-DF2 against r²SCAN+rVV10": {"on_each_member's_sign": {"agree": 3, "disagree": 0}, "on_each_pair's_order": {"agree": 3, "disagree": 0}, "mean_difference": 0.593, "mean_absolute_difference_as_percent_of_the_mean_size": 21.8, "mean_absolute_difference_in_changes_between_members_as_percent_of_their_mean_size": 22.5}, "ωB97M-V against r²SCAN+rVV10": {"on_each_member's_sign": {"agree": 3, "disagree": 0}, "on_each_pair's_order": {"agree": 3, "disagree": 0}, "mean_difference": -0.1, "mean_absolute_difference_as_percent_of_the_mean_size": 3.7, "mean_absolute_difference_in_changes_between_members_as_percent_of_their_mean_size": 7.2}, "RPBE against r²SCAN+rVV10": {"on_each_member's_sign": {"agree": 3, "disagree": 0}, "on_each_pair's_order": {"agree": 3, "disagree": 0}, "mean_difference": 1.76, "mean_absolute_difference_as_percent_of_the_mean_size": 64.6, "mean_absolute_difference_in_changes_between_members_as_percent_of_their_mean_size": 47.7}}}, {"quantity": "the reaction energy, in eV", "methods_and_checks": ["A model of a step in thermal atomic layer etching. Materials and reagents are varied systematically, so this pair needn't be a known or workable etch. A star marks what is bound to the surface. Each gas is the one written molecule, though some would condense or form dimers, as those of Al and Ga do strongly. Plane-wave PAW DFT on slabs in the DFT code, with no zero-point terms. A learned potential proposed the structures, r²SCAN+rVV10 converged them, and any other method is a single point on those. This sort of step hasn't been checked against measurements on surfaces. RPBE has no dispersion term, so can put a state that dispersion binds, as it does a large adsorbed molecule, far too high. The methods' agreement is therefore also counted without it. A search with twice the effort and another seed led DFT to a highest saddle or a product over 0.1 eV lower in 8 of 28 repeated cases (by up to 1.19 eV), and to another sort of outcome in 3. On bare oxides alone, it found a lower one in 4 of 7. Products in which the halogen has also taken the site of one of the surface's O weren't sought, so the series leave out the few that turned up. "], "members": [{"member": "Nb", "note": "O* + NbF₅ → O–NbF₄* + F*.", "r²SCAN+rVV10": -2.69, "HSE06-D3(BJ)": -2.53, "rev-vdW-DF2": -2.07, "RPBE": -0.95, "ωB97M-V": -2.72}, {"member": "P", "note": "O* + PF₅ → O–PF₄* + F*.", "r²SCAN+rVV10": -1.92, "HSE06-D3(BJ)": -1.83, "rev-vdW-DF2": -1.56, "RPBE": -0.85, "ωB97M-V": -2.04}, {"member": "Ta", "note": "O* + TaF₅ → O–TaF₄* + F*. It's to the lowest product that was found, and not the path's own. Its own record lists a doubt.", "r²SCAN+rVV10": -2.7, "HSE06-D3(BJ)": -2.58, "rev-vdW-DF2": -2.07, "RPBE": -0.96, "ωB97M-V": -2.79}], "agreement": {"margin": 0.03, "all methods but RPBE": {"on_each_member's_sign": {"agree": 3, "disagree": 0}, "on_each_pair's_order": {"agree": 2, "disagree": 0, "too_close_to_tell": 1}}, "all methods": {"on_each_member's_sign": {"agree": 3, "disagree": 0}, "on_each_pair's_order": {"agree": 2, "disagree": 0, "too_close_to_tell": 1}}, "HSE06-D3(BJ) against r²SCAN+rVV10": {"on_each_member's_sign": {"agree": 3, "disagree": 0}, "on_each_pair's_order": {"agree": 2, "disagree": 0, "too_close_to_tell": 1}, "mean_difference": 0.123, "mean_absolute_difference_as_percent_of_the_mean_size": 5.1, "mean_absolute_difference_in_changes_between_members_as_percent_of_their_mean_size": 9.0}, "rev-vdW-DF2 against r²SCAN+rVV10": {"on_each_member's_sign": {"agree": 3, "disagree": 0}, "on_each_pair's_order": {"agree": 2, "disagree": 0, "too_close_to_tell": 1}, "mean_difference": 0.537, "mean_absolute_difference_as_percent_of_the_mean_size": 22.0, "mean_absolute_difference_in_changes_between_members_as_percent_of_their_mean_size": 34.6}, "ωB97M-V against r²SCAN+rVV10": {"on_each_member's_sign": {"agree": 3, "disagree": 0}, "on_each_pair's_order": {"agree": 2, "disagree": 0, "too_close_to_tell": 1}, "mean_difference": -0.08, "mean_absolute_difference_as_percent_of_the_mean_size": 3.3, "mean_absolute_difference_in_changes_between_members_as_percent_of_their_mean_size": 11.5}, "RPBE against r²SCAN+rVV10": {"on_each_member's_sign": {"agree": 3, "disagree": 0}, "on_each_pair's_order": {"agree": 2, "disagree": 0, "too_close_to_tell": 1}, "mean_difference": 1.52, "mean_absolute_difference_as_percent_of_the_mean_size": 62.2, "mean_absolute_difference_in_changes_between_members_as_percent_of_their_mean_size": 85.9}}}]}